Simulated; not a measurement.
{"series": "Adsorption of Sn(NMe2)4 on the hydroxylated (100) faces of Si and Ge", "what_changes": "the share of Ge", "about": "These values are gathered from the members' own records, and the series may have further members that aren't given here. A pair of members is compared in the methods that have both. The methods disagree on it if two put it in opposite orders, each by more than any stated margin, and it's otherwise too close to tell if one is within that margin. Signs are counted likewise. A percentage is null where the mean size is within the margin. Agreement between methods doesn't show that they're right.", "quantities": [{"quantity": "adsorption energy, in eV", "methods_and_checks": ["Plane-wave PAW DFT, with one adsorbate in a periodic slab's cell. A learned potential proposed the poses, r²SCAN+rVV10 relaxed the best, and the other functionals took its lowest structure, which they relaxed again on metals and left as it was elsewhere, so another form may be lower in them. Each value is for the lowest structure found in which the adsorbate stays whole, counted from the clean slab and the free adsorbate, and is negative for binding. A member that reacted in every start, or in effect in its lowest structure, is missing. Reactions weren't searched for and no barrier was calculated, so a member with no remark on a lower product may be only metastable too. Members can also differ in their cell, as each one's coverage shows, and unlike surfaces in their slab's thickness and in how fully they're ended."], "members": [{"member": "Si(100)-(2×1), with one OH and one H on each dimer, and every OH on the same side of the row", "note": "0.8 per nm²; hydrogen-bonded; counted from a metastable form of the clean slab; the search also met a lower product of a reaction, at -1.59 eV in r²SCAN+rVV10; its class is unchecked against measurements", "r²SCAN+rVV10": -1.19, "rev-vdW-DF2": -1.15, "RPBE-D3": -1.07, "HSE06-D3": -1.22, "ωB97M-V": -1.15}, {"member": "Si₀.₅Ge₀.₅(100), with OH on each dimer's Si and H on its Ge, on alternate sides of the row", "note": "0.8 per nm²; hydrogen-bonded; the search also met a lower product of a reaction, at -2.27 eV in r²SCAN+rVV10; its class is unchecked against measurements", "r²SCAN+rVV10": -1.2, "rev-vdW-DF2": -1.09, "RPBE-D3": -1.06, "HSE06-D3": -1.19, "ωB97M-V": -1.17}, {"member": "Ge(100)-(2×1), with one OH and one H on each dimer, and every OH on the same side of the row", "note": "0.8 per nm²; Sn partly bonded to the surface's O at 2.63 Å, hydrogen-bonded; the search also met a lower product of a reaction, at -1.42 eV in r²SCAN+rVV10; its class is unchecked against measurements", "r²SCAN+rVV10": -1.16, "rev-vdW-DF2": -1.0, "RPBE-D3": -0.9, "HSE06-D3": -1.15, "ωB97M-V": -1.1}], "agreement": {"margin": 0.05, "all methods": {"on_each_member's_sign": {"agree": 3, "disagree": 0}, "on_each_pair's_order": {"agree": 0, "disagree": 0, "too_close_to_tell": 3}}, "rev-vdW-DF2 against r²SCAN+rVV10": {"on_each_member's_sign": {"agree": 3, "disagree": 0}, "on_each_pair's_order": {"agree": 0, "disagree": 0, "too_close_to_tell": 3}, "mean_difference": 0.103, "mean_absolute_difference_as_percent_of_the_mean_size": 8.7, "mean_absolute_difference_in_changes_between_members_as_percent_of_their_mean_size": null}, "RPBE-D3 against r²SCAN+rVV10": {"on_each_member's_sign": {"agree": 3, "disagree": 0}, "on_each_pair's_order": {"agree": 0, "disagree": 0, "too_close_to_tell": 3}, "mean_difference": 0.173, "mean_absolute_difference_as_percent_of_the_mean_size": 14.6, "mean_absolute_difference_in_changes_between_members_as_percent_of_their_mean_size": null}, "HSE06-D3 against r²SCAN+rVV10": {"on_each_member's_sign": {"agree": 3, "disagree": 0}, "on_each_pair's_order": {"agree": 0, "disagree": 0, "too_close_to_tell": 3}, "mean_difference": -0.00333, "mean_absolute_difference_as_percent_of_the_mean_size": 1.4, "mean_absolute_difference_in_changes_between_members_as_percent_of_their_mean_size": null}, "ωB97M-V against r²SCAN+rVV10": {"on_each_member's_sign": {"agree": 3, "disagree": 0}, "on_each_pair's_order": {"agree": 0, "disagree": 0, "too_close_to_tell": 3}, "mean_difference": 0.0433, "mean_absolute_difference_as_percent_of_the_mean_size": 3.7, "mean_absolute_difference_in_changes_between_members_as_percent_of_their_mean_size": null}}}]}